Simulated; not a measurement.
{"material": "amorphous Si₅₅Y₃₇Mg₈ oxide", "family": "silicate, aluminate and oxynitride glasses", "design": {"Al": 0, "Mg": 8, "Sr": 0, "La": 0, "Y": 37, "Sc": 0, "Ta": 0, "Ti": 0, "nitrogen": 0}, "nominal_atomic_percent": {"Si": 20.11, "Y": 13.53, "Mg": 2.92, "O": 63.44}, "method": "One small cell of this glass, which a learned potential quenched from the melt. r²SCAN in the DFT code relaxed the atoms without spin, in a cell whose volume the potential had set, and HSE06 was run on the result. A gap lies between a cell's highest filled and lowest empty levels at Γ, so tail and defect states count. The formation energy is from the elements' crystals and O₂ and N₂ molecules, with no correction. The quench is many orders of magnitude faster than any real melt's, and the glass has no hydrogen or pores, so a deposited film may be denser or lighter. This composition may crystallise or unmix when it is really melted.", "check_against_measurements": "None of these values has been checked against measurements.", "atoms_in_the_cell": {"Mg": 3, "O": 50, "Si": 16, "Y": 10}, "shows_crystalline_order": false, "formation_energy_ev_per_atom": -3.227, "r2scan_gap_ev": 4.978, "hse06_gap_ev": 6.053, "relaxation": {"converged": true, "steps": 7, "energy_change_ev": -0.083, "largest_force_left_ev_per_angstrom": 0.047}, "structure_from_the_learned_potential": {"cubic_cell_side_angstrom": 10.231, "positions_angstrom": {"Mg": [[9.516, 9.228, 2.479], [7.932, 9.995, 9.323], [9.536, 6.097, 2.147]], "O": [[5.335, 9.175, 4.113], [6.179, 0.502, 2.219], [4.278, 8.925, 1.772], [6.116, 6.173, 1.006], [7.168, 7.676, 5.631], [0.603, 7.65, 2.526], [3.094, 0.334, 3.629], [5.885, 6.254, 3.778], [3.769, 6.879, 9.113], [2.981, 7.894, 3.768], [8.45, 4.391, 2.025], [2.362, 3.426, 0.583], [7.604, 7.839, 2.723], [9.879, 6.275, 7.141], [2.327, 1.796, 8.043], [8.345, 2.237, 3.414], [0.465, 7.678, 9.383], [3.251, 5.664, 1.958], [0.593, 8.547, 5.015], [10.195, 2.693, 1.251], [0.261, 3.598, 3.689], [0.115, 0.617, 3.269], [6.18, 2.745, 6.981], [3.863, 6.447, 6.389], [0.625, 5.362, 0.821], [3.133, 3.445, 3.204], [7.189, 3.952, 9.149], [1.559, 3.449, 6.289], [9.35, 9.643, 0.544], [1.9, 9.372, 0.337], [8.591, 5.985, 4.153], [3.806, 2.348, 5.944], [8.545, 6.86, 0.542], [5.456, 3.907, 4.611], [8.125, 1.528, 8.446], [4.923, 0.388, 10.017], [5.339, 8.368, 7.491], [4.862, 3.801, 1.092], [0.401, 10.142, 8.531], [6.889, 6.355, 8.078], [7.972, 10.061, 4.101], [6.644, 8.814, 0.484], [9.796, 1.317, 5.666], [8.707, 3.656, 7.041], [8.077, 8.712, 7.827], [1.466, 6.047, 4.546], [6.011, 1.362, 4.798], [2.694, 8.647, 7.507], [3.769, 4.061, 8.044], [0.229, 3.754, 9.1]], "Si": [[2.907, 3.055, 7.184], [7.16, 7.372, 1.142], [7.282, 6.959, 4.18], [3.867, 9.215, 3.364], [5.452, 9.829, 1.054], [6.374, 0.159, 3.816], [6.869, 7.761, 7.254], [3.888, 7.516, 7.572], [0.798, 3.807, 0.362], [1.348, 7.57, 4.008], [0.409, 9.233, 9.906], [3.37, 4.04, 1.714], [5.395, 2.63, 5.568], [9.126, 1.019, 4.249], [9.392, 3.194, 2.577], [7.501, 2.94, 7.913]], "Y": [[5.263, 5.073, 9.285], [10.034, 4.864, 5.548], [3.108, 0.039, 8.934], [1.864, 1.966, 4.225], [6.35, 4.423, 2.556], [2.209, 7.065, 0.593], [0.05, 2.012, 7.698], [8.924, 5.583, 8.929], [0.17, 8.322, 7.115], [3.764, 5.629, 4.431]]}}, "structure_relaxed_by_dft": {"cubic_cell_side_angstrom": 10.231, "positions_angstrom": {"Mg": [[9.533, 9.175, 2.443], [7.918, 10.004, 9.309], [9.561, 6.041, 2.151]], "O": [[5.296, 9.206, 4.161], [6.18, 0.468, 2.234], [4.276, 8.931, 1.794], [6.136, 6.16, 1.045], [7.192, 7.608, 5.656], [0.609, 7.612, 2.516], [3.061, 0.338, 3.615], [5.868, 6.274, 3.767], [3.785, 6.889, 9.11], [2.971, 7.898, 3.778], [8.462, 4.361, 1.967], [2.394, 3.421, 0.568], [7.621, 7.856, 2.761], [9.879, 6.284, 7.131], [2.314, 1.816, 8.034], [8.334, 2.229, 3.373], [0.457, 7.681, 9.372], [3.268, 5.658, 1.893], [0.57, 8.518, 4.995], [0.004, 2.668, 1.243], [0.241, 3.586, 3.666], [0.079, 0.565, 3.239], [6.185, 2.753, 6.979], [3.861, 6.486, 6.385], [0.627, 5.338, 0.791], [3.118, 3.473, 3.208], [7.188, 3.954, 9.146], [1.548, 3.468, 6.289], [9.338, 9.648, 0.526], [1.878, 9.383, 0.339], [8.553, 5.923, 4.125], [3.795, 2.39, 5.943], [8.57, 6.871, 0.592], [5.46, 3.964, 4.643], [8.121, 1.537, 8.436], [4.949, 0.364, 10.018], [5.357, 8.374, 7.501], [4.892, 3.765, 1.138], [0.39, 10.146, 8.525], [6.899, 6.359, 8.118], [7.929, 10.092, 4.191], [6.641, 8.785, 0.484], [9.835, 1.371, 5.607], [8.716, 3.659, 7.048], [8.08, 8.717, 7.825], [1.471, 6.028, 4.521], [5.951, 1.42, 4.749], [2.709, 8.681, 7.53], [3.767, 4.078, 8.048], [0.248, 3.725, 9.089]], "Si": [[2.895, 3.085, 7.186], [7.174, 7.369, 1.178], [7.276, 6.936, 4.19], [3.845, 9.227, 3.377], [5.456, 9.806, 1.059], [6.348, 0.176, 3.843], [6.877, 7.752, 7.278], [3.896, 7.549, 7.576], [0.825, 3.782, 0.35], [1.341, 7.55, 4.001], [0.396, 9.234, 9.892], [3.39, 4.035, 1.713], [5.38, 2.672, 5.578], [9.118, 1.014, 4.219], [9.395, 3.175, 2.54], [7.504, 2.953, 7.914]], "Y": [[5.278, 5.082, 9.328], [10.027, 4.854, 5.547], [3.092, 0.069, 8.956], [1.846, 1.993, 4.217], [6.385, 4.415, 2.59], [2.211, 7.061, 0.571], [0.03, 2.006, 7.683], [8.964, 5.588, 8.956], [0.182, 8.32, 7.102], [3.773, 5.641, 4.446]]}}, "run_times": ["a learned potential's quench at 7 K/ps in LAMMPS, 4 melts to a run, 4 runs (399 to 400 atoms): 3,776 to 4,305 s each on 4 vCPUs (AMD EPYC).", "a learned potential's quench of 6 small cells in LAMMPS (77 atoms): 213 s on 4 vCPUs (AMD EPYC).", "r²SCAN relaxation, 6 runs (77 to 82 atoms): 33 to 130 s each on 16 vCPUs (AMD EPYC, Intel Xeon).", "r²SCAN single point, 6 runs (77 to 82 atoms): 8 to 10 s each on 16 vCPUs (AMD EPYC).", "HSE06 single point, 6 runs (77 to 82 atoms): 19 to 24 s each on 16 vCPUs (AMD EPYC)."]}